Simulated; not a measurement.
{"reaction": "MoCp2Cl2 + AlH3 → MoHCpCl2 + AlH2Cp", "what": "Exchange of ligands in the gas: Cp on Mo changes places with H on the Al of AlH3.", "abbreviations": {"Cp": "cyclopentadienyl, C5H5"}, "about": "One reaction of two uncharged molecules in the gas. The first is a precursor for atomic layer or chemical vapour deposition, a fragment of one or the product of its earlier exchanges, and the other a co-reactant, etchant, by-product or radical that it may meet. Such reactions run where doses overlap, and are only analogues of those on a surface. The reaction was listed by rule, so the same pair may react faster in another way, and its molecules may never have been made. Each is taken as a monomer, though some, such as BH3 and many of Al's, dimerise. Formulas show which atoms are joined, and no multiple bonds.", "method": {"program": "PySCF 2.15.1, in Gaussian basis sets with density fitting. Elements beyond Kr have scalar-relativistic core potentials, and lighter ones no relativity.", "search": "The learned potential OrbMol-v2 searched each molecule's shapes, conformers and spins. It sought the path from random guesses with the bonds half made, and by drawing the free molecules together, and followed each saddle down on both sides. Isomers of one complex are taken to interconvert freely.", "structures": "The lowest few forms of each molecule and the lowest path's saddles were relaxed in ωB97X-D3(BJ), in def2-TZVP with def2-SVP on C and H. So were that path's intermediates, and the reactants' complex and the deepest one where the potential binds them by over 34 kJ/mol, in one whole spin. That functional also gave the harmonic vibrations (by finite differences), the dipoles, the Mayer bond orders and the Hirshfeld charges, whose free atoms are spherical, spin-restricted Hartree–Fock ones.", "energies": "Single points on those structures in def2-TZVPD, with no counterpoise correction. ωB97M-V is the main method, and each molecule has the spin that is lowest in it. Open shells are unrestricted, and so is a singlet saddle, pair's complex or molecule with a partly filled d shell, where ωB97X-D3(BJ) finds that lower. Those states were tested for stability only in that functional, from which the others start. The d⁰ molecules of Cr, Ru and Os were tested too, unless a doubt says otherwise, but are taken as open shells only where all four functionals prefer that by 8 kJ/mol or more, since exact exchange favours it. Other singlet molecules are restricted and untested. r²SCAN has no exact exchange, and usually puts barriers too low. Spin–orbit coupling is left out, but for the levels of free O, OH and halogen atoms, which are from separate first-order PBE0 runs in our DFT code.", "thermal_terms": "Ideal gases at 1 bar, of rigid rotors with unscaled harmonic vibrations, each in one conformer. The entropy of modes under about 100 cm⁻¹ is damped by Grimme's formula. All the methods share these terms.", "rates": "Transition-state theory from the free reactants over each saddle, with Eckart's tunnelling. That is in series with their meeting, as hard spheres 5 Å across, and with the products' parting, by detailed balance with such a meeting (or for a single product, with its falling apart at kT/h). They're forward rates, in the limit of high pressure, with any complex in a steady state. An error of 10 kJ/mol changes one eightfold at 300 °C. The shared entropies' error can be tenfold too, and isn't in the spread."}, "known_errors": ["Against measurements on small molecules, ωB97M-V missed three of our five marks. Its reaction enthalpies are off by 7 kJ/mol on average (8%) in 27 cases with no transition metal, which passed, and by 20 (24%) in 14 with one, which missed. Its 16 rates of abstraction are off threefold on average, which passed. Its 12 other rates are off twentyfold, and their changes between like cases by 106%, which missed. The worst are its only two of transition metals: Ti(NMe2)4 with NH3 is ten million times too slow, for no known reason, and Fe(CO)4 with H2, which changes spin, 20,000 times too fast. Its 20 activation energies are off by 7 kJ/mol (42%), which missed. In that order CCSD(T), which lacks that Ti case, is off by 6%, 16%, elevenfold, eightfold and 21%. Four more cases have no calculated rate. Nearly all the rates are of silanes and germanes, and none is of Mo, W, Ru, Rh or Ir, nor of an exchange between centres, a silylation, an addition to an oxo or a transfer of O.", "In 47 random cases with a rate, most of them small, a separate search from other random starts gave one over ten times higher in 1 (2%), by 300,000 times, and over ten times lower in 2.", "DFT refines only the potential's lowest saddle for a stage, unless that fails. "], "molecules": {"MoCp2Cl2": {"spin": "singlet", "reacting_bonds": ["Mo–C 2.22 Å, order 0.61; summed over that group's 5 donor atoms, 2.61"], "charges_e": ["Mo +0.50"], "dipole_D": 7.45, "symmetry_number": 1}, "AlH3": {"spin": "singlet", "reacting_bonds": ["Al–H 1.59 Å, order 0.95"], "charges_e": ["Al +0.49"], "dipole_D": 0.0, "symmetry_number": 6}, "MoHCpCl2": {"spin": "triplet", "other_spins_over_it_kJ_mol": {"singlet, as one determinant that mixes spins (⟨S²⟩ is 0.53 in ωB97M-V), so the pure spin's gap can be twice this": {"ωB97M-V": 13.9, "PW6B95-D3(BJ)": 6.9, "PBE0-D3(BJ)": 10.2, "r²SCAN-D4": 10.5}}, "reacting_bonds": ["Mo–H 1.66 Å, order 0.92"], "charges_e": ["Mo +0.49"], "dipole_D": 6.19, "symmetry_number": 1}, "AlH2Cp": {"spin": "singlet", "reacting_bonds": ["Al–C 2.23 Å, order 0.35; summed over that group's 5 donor atoms, 1.88"], "charges_e": ["Al +0.40"], "dipole_D": 1.88, "symmetry_number": 1}}, "reaction_enthalpy_at_298_K_kJ_mol": {"ωB97M-V": 40.4, "PW6B95-D3(BJ)": 43.9, "PBE0-D3(BJ)": 27.6, "r²SCAN-D4": 15.9, "range": "28.0 kJ/mol, 88% of their mean size", "signs": "agree"}, "of_which_zero_point_kJ_mol": -1.7, "reaction_entropy_at_298_K_J_mol_K": 63.8, "ωB97M-V_reaction_free_energy_at_1_bar_kJ_mol": {"100 °C": 16.9, "200 °C": 11.0, "300 °C": 5.3, "400 °C": -0.4}, "paths": [{"whole_spin": "singlet", "tries": 192, "path": "The lowest found. A lower one may exist.", "stages": [{"saddle_between": "the reactants' complex and an intermediate with both the old and the new bonds, by descents in DFT", "imaginary_mode_cm-1": "302i", "enthalpy_over_the_free_reactants_at_298_K_kJ_mol": {"ωB97M-V": 83.1, "PW6B95-D3(BJ)": 68.7, "PBE0-D3(BJ)": 67.3, "r²SCAN-D4": 58.4, "range": "24.7 kJ/mol, 36% of their mean size", "signs": "agree"}, "of_which_zero_point_kJ_mol": 5.2, "entropy_at_298_K_J_mol_K": -165.2, "parting": ["Mo–C 2.22 Å, order 0.52; summed over that group's 5 donor atoms, 1.99", "Al–H 1.57 Å, order 0.81"], "forming": ["Mo–H 2.62 Å, order 0.14", "Al–C 2.31 Å, order 0.32; summed over that group's 5 donor atoms, 0.39"], "charge_on_the_first_reactants_atoms_e": 0.21, "structure_Å": "Mo 0.00 0.00 0.00; C -1.70 -1.92 -1.21; H -1.44 -2.90 -1.62; C -2.38 -1.68 -0.02; H -3.06 -2.37 0.49; C -2.40 -0.23 0.17; H -2.93 0.27 0.98; C -1.93 0.39 -1.02; H -2.01 1.43 -1.31; C -1.33 -0.66 -1.79; H -0.82 -0.54 -2.75; C -0.30 0.32 2.20; H -1.02 -0.29 2.74; C 1.08 -0.02 1.98; H 1.57 -0.94 2.29; C 1.65 1.02 1.21; H 2.65 1.04 0.79; C 0.67 2.05 1.04; H 0.80 2.96 0.47; C -0.53 1.61 1.63; H -1.47 2.16 1.62; Cl 1.72 -1.33 -0.92; Cl 0.68 1.55 -1.74; Al -1.14 -2.94 1.46; H -1.91 -2.47 2.78; H 0.27 -2.29 1.23; H -1.45 -4.37 0.83"}, {"imaginary_mode_cm-1": "50i", "enthalpy_over_the_free_reactants_at_298_K_kJ_mol": {"ωB97M-V": -11.6, "PW6B95-D3(BJ)": -23.7, "PBE0-D3(BJ)": -30.2, "r²SCAN-D4": -34.7, "range": "23.1 kJ/mol, 92% of their mean size", "signs": "agree"}, "of_which_zero_point_kJ_mol": 13.3, "entropy_at_298_K_J_mol_K": -165.9, "parting": ["Mo–C 2.78 Å, order 0.27; summed over that group's 5 donor atoms, 0.51", "Al–H 1.74 Å, order 0.44"], "forming": ["Mo–H 1.76 Å, order 0.51", "Al–C 2.04 Å, order 0.68; summed over that group's 5 donor atoms, 1.29"], "other_bonds_between_the_two": ["Mo–Al 2.63 Å, order 0.55", "Mo–H 1.78 Å, order 0.48"], "charge_on_the_first_reactants_atoms_e": -0.09, "structure_Å": "Mo 0.00 0.00 0.00; C -2.37 1.45 0.05; H -2.01 1.96 -0.84; C -2.50 2.06 1.34; H -2.11 3.05 1.61; C -3.13 1.17 2.20; H -3.38 1.35 3.25; C -3.38 -0.07 1.48; H -4.10 -0.84 1.77; C -2.93 0.17 0.12; H -3.10 -0.52 -0.70; C 0.89 0.20 -2.19; H 1.36 1.12 -2.51; C -0.51 -0.06 -2.21; H -1.27 0.60 -2.62; C -0.74 -1.34 -1.59; H -1.68 -1.88 -1.54; C 0.54 -1.83 -1.15; H 0.74 -2.77 -0.65; C 1.53 -0.87 -1.54; H 2.59 -0.91 -1.29; Cl 0.68 2.31 0.03; Cl 1.91 -0.42 1.38; Al -1.50 -0.58 2.09; H -0.54 -1.42 0.89; H -1.34 -1.32 3.47; H -0.45 0.64 1.60"}], "lowest_complexes_found": [{"what": "the reactants' complex", "enthalpy_over_the_free_reactants_at_298_K_kJ_mol": {"ωB97M-V": -111.7, "PW6B95-D3(BJ)": -115.2, "PBE0-D3(BJ)": -112.0, "r²SCAN-D4": -109.8, "range": "5.4 kJ/mol, 5% of their mean size", "signs": "agree"}, "entropy_at_298_K_J_mol_K": -158.6, "parting": ["Mo–C 2.22 Å, order 0.62; summed over that group's 5 donor atoms, 2.69", "Al–H 1.61 Å, order 0.90"], "forming": ["Mo–H 3.71 Å, order 0.00", "Al–C 3.51 Å, order 0.00"], "other_bonds_between_the_two": ["Cl–Al 2.34 Å, order 0.57"], "charge_on_the_first_reactants_atoms_e": 0.36}, {"what": "an intermediate with both the old and the new bonds", "enthalpy_over_the_free_reactants_at_298_K_kJ_mol": {"ωB97M-V": 6.5, "PW6B95-D3(BJ)": -7.3, "PBE0-D3(BJ)": -13.9, "r²SCAN-D4": -22.2, "range": "28.7 kJ/mol, 230% of their mean size", "signs": "differ"}, "entropy_at_298_K_J_mol_K": -157.2, "parting": ["Mo–C 2.37 Å, order 0.49; summed over that group's 5 donor atoms, 1.13", "Al–H 1.68 Å, order 0.40"], "forming": ["Mo–H 1.73 Å, order 0.54", "Al–C 2.13 Å, order 0.52; summed over that group's 5 donor atoms, 0.80"], "other_bonds_between_the_two": ["Mo–Al 2.96 Å, order 0.35"], "charge_on_the_first_reactants_atoms_e": 0.14}]}, {"whole_spin": "triplet", "tries": 280, "path": "The lowest that one search found. A lower one may exist.", "another_search": "Those tries were in two searches, of which the other gave a path that DFT didn't confirm whole.", "stages": [{"saddle_between": "the reactants' complex and an intermediate with both the old and the new bonds, by descents in DFT", "imaginary_mode_cm-1": "60i", "enthalpy_over_the_free_reactants_at_298_K_kJ_mol": {"ωB97M-V": 18.7, "PW6B95-D3(BJ)": 15.1, "PBE0-D3(BJ)": -2.2, "r²SCAN-D4": -11.9, "range": "30.6 kJ/mol, 256% of their mean size", "signs": "differ"}, "of_which_zero_point_kJ_mol": 7.8, "entropy_at_298_K_J_mol_K": -152.7, "parting": ["Mo–C 2.30 Å, order 0.69; summed over that group's 5 donor atoms, 0.88", "Al–H 1.67 Å, order 0.43"], "forming": ["Mo–H 1.76 Å, order 0.50", "Al–C 2.31 Å, order 0.37; summed over that group's 5 donor atoms, 0.70"], "other_bonds_between_the_two": ["Mo–Al 2.86 Å, order 0.38"], "charge_on_the_first_reactants_atoms_e": 0.1, "spin_on_them": 1.94, "structure_Å": "Mo 0.00 0.00 0.00; C -2.27 0.35 0.13; H -2.47 0.70 -0.89; C -2.57 1.25 1.25; H -2.34 2.32 1.24; C -3.10 0.54 2.29; H -3.35 0.92 3.28; C -3.18 -0.86 1.89; H -3.62 -1.67 2.48; C -2.74 -0.96 0.57; H -2.77 -1.87 -0.03; C 1.41 -0.42 -1.79; H 2.34 0.15 -1.84; C 0.16 -0.03 -2.34; H -0.04 0.89 -2.88; C -0.80 -1.01 -1.97; H -1.85 -1.00 -2.23; C -0.14 -2.03 -1.21; H -0.59 -2.92 -0.78; C 1.22 -1.66 -1.11; H 1.98 -2.20 -0.56; Cl 0.23 2.32 -0.06; Cl 1.90 -0.22 1.43; Al -0.97 -1.40 2.30; H -0.59 -2.82 1.70; H -0.95 -1.14 3.86; H -0.53 0.08 1.68"}, {"saddle_between": "an intermediate with both the old and the new bonds and the products' complex, by descents in DFT", "imaginary_mode_cm-1": "199i", "enthalpy_over_the_free_reactants_at_298_K_kJ_mol": {"ωB97M-V": 13.1, "PW6B95-D3(BJ)": 2.2, "PBE0-D3(BJ)": -12.8, "r²SCAN-D4": -22.9, "range": "36.0 kJ/mol, 282% of their mean size", "signs": "differ"}, "of_which_zero_point_kJ_mol": 6.8, "entropy_at_298_K_J_mol_K": -144.6, "parting": ["Mo–C 2.77 Å, order 0.27; summed over that group's 5 donor atoms, 0.38", "Al–H 1.80 Å, order 0.32"], "forming": ["Mo–H 1.74 Å, order 0.59", "Al–C 2.08 Å, order 0.59; summed over that group's 5 donor atoms, 1.30"], "other_bonds_between_the_two": ["Mo–Al 2.85 Å, order 0.38", "Mo–H 2.63 Å, order 0.14"], "charge_on_the_first_reactants_atoms_e": 0.1, "spin_on_them": 1.91, "structure_Å": "Mo 0.00 0.00 0.00; C -0.84 -1.32 -1.62; H -0.27 -2.21 -1.88; C -1.88 -1.25 -0.64; H -2.22 -2.08 -0.02; C -2.34 0.08 -0.57; H -3.10 0.47 0.11; C -1.57 0.85 -1.50; H -1.68 1.92 -1.68; C -0.67 -0.02 -2.17; H 0.07 0.26 -2.92; C 0.27 0.90 3.27; H -0.13 -0.06 3.60; C 1.24 1.06 2.24; H 1.90 0.29 1.85; C 1.47 2.48 2.08; H 2.30 2.93 1.52; C 0.60 3.15 2.99; H 0.54 4.23 3.13; C -0.13 2.17 3.70; H -0.92 2.37 4.43; Cl 0.24 -1.86 1.44; Cl 2.22 -0.23 -0.72; Al -0.22 2.69 0.89; H -0.33 4.01 0.01; H -1.47 1.79 1.25; H 0.42 1.64 -0.41"}]}], "rates": {"whole_spin": "triplet", "°C": [100, 200, 300, 400], "log10_rate_constant_cm3_per_molecule_and_s": {"ωB97M-V": [-17.0, -16.3, -15.8, -15.5], "PW6B95-D3(BJ)": [-16.5, -15.9, -15.4, -15.1], "PBE0-D3(BJ)": [-14.1, -14.0, -13.9, -13.8], "r²SCAN-D4": [-12.7, -12.9, -13.0, -13.0], "range": [4.3, 3.4, 2.8, 2.5]}, "ωB97M-V_log10_chance_per_collision": [-7.7, -7.0, -6.5, -6.2], "ωB97M-V_limited_at_300_°C_by": "a saddle", "ωB97M-V_tunnelling_factor_at_the_highest_saddle": [1.0, 1.0, 1.0, 1.0]}, "doubts": ["Some of these results are doubtful; see the notes after them."], "notes_on_the_results": {"doubts": ["DFT didn't confirm the potential's lowest saddle for a stage of the triplet path, so the one given is from its next, which was up to 39 kJ/mol higher.", "The rate is the triplet path's, which the reactants in their lowest spins can reach only by a change of spin. That crossing wasn't calculated, and can make it far slower.", "The singlet path, which the reactants enter with no crossing, gives a log10 rate constant of -22.2 at 300 °C in ωB97M-V, which is what would remain if they never crossed on the way in."]}, "run_times": ["search over shapes, conformers and spins, with the learned potential OrbMol-v2, 4 runs (4 to 23 atoms): 13 to 329 s each on 4 vCPUs (AMD EPYC, Intel Xeon).", "ωB97X-D3(BJ) relaxations and vibrations, and single points in four functionals, in PySCF (23 atoms): 3,498 s on 16 vCPUs (Intel Xeon).", "ωB97X-D3(BJ) relaxations and vibrations, and single points in four functionals, in PySCF, 2 runs (4 to 13 atoms): 15 to 369 s each on 4 vCPUs (AMD EPYC, Intel Xeon).", "ωB97X-D3(BJ) relaxations and vibrations, and single points in four functionals, in PySCF (14 atoms): 3,621 s on 8 vCPUs (AMD EPYC).", "search for a reaction's path, with the learned potential OrbMol-v2, 4 runs (27 atoms): 767 to 2,087 s each on 16 vCPUs (AMD EPYC, Intel Xeon).", "ωB97X-D3(BJ) saddle search and vibrations, and single points in four functionals, in PySCF, 4 runs (27 atoms): 4,608 to 16,266 s each on 16 vCPUs (AMD EPYC).", "ωB97X-D3(BJ) relaxation of a complex, its vibrations, and single points in four functionals, in PySCF, 2 runs (27 atoms): 3,738 to 9,821 s each on 16 vCPUs (AMD EPYC).", "ωB97X-D3(BJ) descents from a saddle, in PySCF (27 atoms): 7,093 s on 16 vCPUs (AMD EPYC).", "ωB97X-D3(BJ) single points along a path, and a saddle search from its top, in PySCF, 2 runs (27 atoms): 7,002 to 25,862 s each on 16 vCPUs (AMD EPYC)."]}